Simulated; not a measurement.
{"series": "Adsorption of AcOH on NHx-ended nitrides, beyond DFT", "what_changes": "the nitride", "about": "These values are gathered from the members' own records, and the series may have further members that aren't given here. A pair of members is compared in the methods that have both. The methods disagree on it if two put it in opposite orders, each by more than any stated margin, and it's otherwise too close to tell if one is within that margin. Signs are counted likewise. A percentage is null where the mean size is within the margin. Agreement between methods doesn't show that they're right.", "quantities": [{"quantity": "adsorption energy, in eV", "methods_and_checks": ["Plane-wave PAW DFT, with one adsorbate in a periodic slab's cell. A learned potential proposed the poses, r²SCAN+rVV10 relaxed the best, and the other functionals took its lowest structure, which they relaxed again on metals and left as it was elsewhere, so another form may be lower in them. Each value is for the lowest structure found in which the adsorbate stays whole, counted from the clean slab and the free adsorbate, and is negative for binding. A member that reacted in every start, or in effect in its lowest structure, is missing. Reactions weren't searched for and no barrier was calculated, so a member with no remark on a lower product may be only metastable too. Members can also differ in their cell, as each one's coverage shows, and unlike surfaces in their slab's thickness and in how fully they're ended. The methods beyond DFT are single points on r²SCAN+rVV10's structures. The RPA takes the whole slab and PBEsol's orbitals, and rSE adds renormalised single excitations. A CCSD(T)-corrected value is RPA+rSE's on the slab, or failing that r²SCAN+rVV10's, plus CCSD(T)'s difference from it on a capped cluster."], "members": [{"member": "β-Si₃N₄(0001) with 6.0 NH₂ and 6.0 NH per nm²", "note": "0.7 per nm²; hydrogen-bonded; in r²SCAN+rVV10 its class is unchecked against measurements; in CCSD(T) its class is unchecked against measurements", "CCSD(T)-corrected": -0.63, "RPA+rSE": -0.67, "RPA": -0.56, "r²SCAN+rVV10": -0.76, "rev-vdW-DF2": -0.69, "RPBE-D3": -0.72, "HSE06-D3": -0.74, "ωB97M-V": -0.67}, {"member": "TiN(111), with a full layer of NH in the places of the next N", "note": "1.1 per nm²; hydrogen-bonded; in r²SCAN+rVV10 its class is unchecked against measurements; in RPA its class is unchecked against measurements", "RPA": -0.44, "r²SCAN+rVV10": -0.57, "rev-vdW-DF2": -0.49, "vdW-DF2": -0.39}], "agreement": {"margin": 0.05, "all methods": {"on_each_member's_sign": {"agree": 2, "disagree": 0}, "on_each_pair's_order": {"agree": 1, "disagree": 0}}, "r²SCAN+rVV10 against RPA": {"on_each_member's_sign": {"agree": 2, "disagree": 0}, "on_each_pair's_order": {"agree": 1, "disagree": 0}, "mean_difference": -0.165, "mean_absolute_difference_as_percent_of_the_mean_size": 33.0, "mean_absolute_difference_in_changes_between_members_as_percent_of_their_mean_size": 58.3}, "rev-vdW-DF2 against RPA": {"on_each_member's_sign": {"agree": 2, "disagree": 0}, "on_each_pair's_order": {"agree": 1, "disagree": 0}, "mean_difference": -0.09, "mean_absolute_difference_as_percent_of_the_mean_size": 18.0, "mean_absolute_difference_in_changes_between_members_as_percent_of_their_mean_size": 66.7}}}]}